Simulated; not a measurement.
{"property": "nucleation of a metal on a surface: a small cluster", "metal": "Mo", "atoms": 2, "substrate": "W(110), with half a layer of O in threefold hollows (2×1)", "series": ["Mo clusters on W(110), with half a layer of O in threefold hollows (2×1), by the number of atoms", "Clusters of 2 atoms on W(110), with half a layer of O in threefold hollows (2×1), by the metal", "Clusters of 2 Mo atoms, by the substrate"], "slab": "The slab was cut from the bulk crystal, with 4 atomic layers. The lowest 2 are held at the bulk's places. Its cell has 72 atoms.", "method": "Plane-wave PAW DFT, with a dipole correction, a 3×3 k-mesh and 0.15 eV of Gaussian smearing, from which the energies are extrapolated to none. r²SCAN+rVV10 (cutoff 570 eV) chose the structures. RPBE (510 eV) and PBEsol (510 eV) relaxed those again wherever they give a value, with no wider search. All are on r²SCAN+rVV10's lattice. In the DFT code each final energy had a search for lower electronic states with collinear spins, which doesn't try every magnetic order. There is no spin–orbit, zero-point or thermal term, and no vibrations were calculated. The free atom is in each method's lowest state, which needn't be the real atom's.", "search": "The learned potentials PET-MAD-S v1.6.0 and PET-OMat-S v1.0.0 (with D3) and a third one relaxed 486 random, grown and altered starts, some of them as deep as the lone adatom, and any that split or came within 4.3 Å of its periodic image was dropped. r²SCAN+rVV10 at 450 eV on a 2×2 k-mesh shifted off Γ began to relax 12 of their low structures, and went on with 3, of which 2 had the full settings. A potential also chose some of the relaxations' steps, but every structure here ends on DFT's own forces (at most 0.06 eV/Å, or 0.08 in the other relaxed methods). The lone adatom was relaxed from a structure that another search had found.", "definitions": "On the learned potentials most of this metal's clusters break bonds of this surface, so flat and heaped ones aren't compared. The energies are of the lowest structure that was met by relaxing clusters onto the surface, and include any reaction, so the binding against free atoms is only a lower bound. A positive binding is a gain.", "known_errors": "This method missed our own marks against measurements. In r²SCAN+rVV10, dimers' binding on metals had a median error of 47% (0.09 eV; always guessing the measured median gives 34%), too strong in 6 of 14, with the right sign in 10 of 11 changes over 0.1 eV. Lone atoms' binding, nearly all on metals, had a median error of 26% (0.53 eV; always guessing the measured median gives 15%), too strong in 21 of 26, with the right sign in 48 of 62 changes over 0.1 eV. Whether the flat cluster of six is the lower gave the observed wetting in 50 of 59 pairs, and wrongly said 'wets' in 9 and 'does not wet' in 0, while guessing that metals alone are wetted gets 50. No nitride, silica or passivated face was among these. A search of twice the effort from another seed, on 5 random pairs of this sort, ended over 0.1 eV lower for 3 of 10 structures and as much higher for 1 (by at most 0.6 eV, or 4% of that one's binding against free atoms).", "doubts": ["Some of these results are doubtful; see the notes after them."], "energies_eV": {"binding per atom, against lone adatoms": {"r²SCAN+rVV10": 1.11, "RPBE": 1.1, "PBEsol": 1.1}, "energy per atom over the bulk metal": {"r²SCAN+rVV10": 1.0, "RPBE": 0.74, "PBEsol": 1.01}, "binding per atom, against free atoms": {"r²SCAN+rVV10": 4.99, "RPBE": 4.91, "PBEsol": 6.11}}, "agreement_on_the_sign": {"binding per atom, against lone adatoms": "all 3 methods agree"}, "structures_in_r²SCAN+rVV10": {"surface_cell_ang": [[10.95, 0.0], [-3.65, 10.32]], "lowest": {"shape": "a line", "distances_between_neighbours_ang": [2.84], "each_atom's_nearest_in_the_slab_ang": ["O 1.81, O 1.88", "O 1.91, O 2.09"], "heights_over_the_clean_slab's_highest_atom_but_H_ang": [0.91, 0.74], "slab_bonds_parted": {"O–W": 5}, "largest_move_of_a_slab_atom_but_H_ang": 2.25, "bader_charge_e": 1.77, "atoms'_Hirshfeld_moments_muB": [0.0, 0.0], "moment_of_the_cell_muB": 0.0, "work_function_eV": 4.92, "binding_within_the_cluster_lifted_off_and_frozen_eV": 1.29, "binding_of_that_frozen_cluster_to_the_slab_eV": 8.69, "distance_to_its_periodic_image_ang": 8.1, "atoms_from_its_middle_ang": ["Mo 0.54 -1.31 0.08", "Mo -0.54 1.31 -0.08"], "nearest_slab_atoms_ang": ["O 2.07 -2.27 0.21", "O -0.35 -0.09 1.21", "O -0.84 3.28 -0.70", "W -1.38 -0.04 -2.01", "W 1.38 -0.02 -1.98", "W 0.56 2.53 -2.07", "W -0.53 -2.61 -2.01", "W -2.31 2.53 -2.01", "W 2.32 -2.67 -1.75"]}}, "lone_adatom": {"binding_against_the_free_atom_eV": {"r²SCAN+rVV10": 3.88, "RPBE": 3.82, "PBEsol": 5.01}, "in_r²SCAN+rVV10": {"each_atom's_nearest_in_the_slab_ang": ["O 1.81"], "heights_over_the_clean_slab's_highest_atom_but_H_ang": [0.74], "slab_bonds_parted": {"O–W": 2}, "largest_move_of_a_slab_atom_but_H_ang": 1.61, "bader_charge_e": 0.84, "atoms'_Hirshfeld_moments_muB": [0.0], "moment_of_the_cell_muB": 0.0, "work_function_eV": 4.73}}, "free_atom's_unpaired_electrons": {"r²SCAN+rVV10": 6.0, "RPBE": 6.0, "PBEsol": 6.0}, "bulk_metal_cohesive_energy_eV": {"r²SCAN+rVV10": 5.99, "RPBE": 5.65, "PBEsol": 7.12}, "clean_slab_in_r²SCAN+rVV10": {"work_function_eV": 5.13}, "notes_on_the_results": {"doubts": ["On the learned potentials, bonds of the slab parted under 72% of the clusters of four that were let down on it. Such structures are many, so a lower one may well have been missed, for the lone adatom too."]}, "run_times": ["relaxations with a learned potential, and not DFT, 3 runs (73 to 74 atoms): 6 to 12 s each on one shared H100.", "search for a cluster's structures on the learned potential PET-MAD-S v1.6.0, 2 runs (73 to 74 atoms): 393 to 743 s each on 8 vCPUs (AMD EPYC).", "search for a cluster's structures on the learned potential PET-OMat-S v1.0.0, 2 runs (73 to 74 atoms): 225 to 414 s each on 8 vCPUs (AMD EPYC).", "r²SCAN+rVV10 points of a first look at a cluster, in the DFT code, 8 runs (73 to 74 atoms): 229 to 486 s each on 8 vCPUs (AMD EPYC, Intel Xeon).", "r²SCAN+rVV10 points of a first look at a cluster (first steps chosen on PET-MAD-S v1.6.0, corrected to them), in the DFT code, 5 runs (73 to 74 atoms): 255 to 373 s each on 8 vCPUs (AMD EPYC, Intel Xeon).", "r²SCAN+rVV10 points of a first look at a cluster (first steps chosen on PET-OMat-S v1.0.0, corrected to them), in the DFT code, 2 runs (73 to 74 atoms): 311 to 393 s each on 8 vCPUs (AMD EPYC).", "r²SCAN+rVV10 points that relax a cluster (first steps chosen on PET-MAD-S v1.6.0, corrected to them), in the DFT code, 3 runs (73 to 74 atoms): 135 to 164 s each on 8 vCPUs (AMD EPYC, Intel Xeon).", "r²SCAN+rVV10 points that relax a cluster (first steps chosen on PET-OMat-S v1.0.0, corrected to them), in the DFT code (74 atoms): 758 s on 8 vCPUs (AMD EPYC).", "r²SCAN+rVV10 points that relax a cluster, with the search for lower states (first steps chosen on PET-MAD-S v1.6.0, corrected to them), in the DFT code, 3 runs (73 to 74 atoms): 748 to 1,026 s each on 16 vCPUs (AMD EPYC, Intel Xeon).", "search for a cluster's structures at the lone adatom's depth, on the learned potential PET-MAD-S v1.6.0 (74 atoms): 81 s on 16 vCPUs (Intel Xeon).", "search for a cluster's structures at the lone adatom's depth, on the learned potential PET-OMat-S v1.0.0 (74 atoms): 161 s on 16 vCPUs (AMD EPYC).", "r²SCAN+rVV10 points of a first look at a cluster (first steps chosen on PET-MAD-S v1.6.0, corrected to them), in the DFT code, 2 runs (74 atoms): 24 to 38 s each on one H100.", "r²SCAN+rVV10 points of a first look at a cluster (first steps chosen on PET-OMat-S v1.0.0, corrected to them), in the DFT code, 2 runs (74 atoms): 26 s each on one H100.", "r²SCAN+rVV10 points that relax a cluster (first steps chosen on PET-MAD-S v1.6.0, corrected to them), in the DFT code (74 atoms): 21 s on one H100.", "r²SCAN+rVV10 points that relax a cluster, with the search for lower states (first steps chosen on PET-MAD-S v1.6.0, corrected to them), in the DFT code (74 atoms): 70 s on one H100.", "RPBE points that relax a cluster, with the search for lower states (first steps chosen on PET-MAD-S v1.6.0, corrected to them), in the DFT code (74 atoms): 59 s on one H100.", "PBEsol points that relax a cluster, with the search for lower states (first steps chosen on PET-MAD-S v1.6.0, corrected to them), in the DFT code (74 atoms): 37 s on one H100.", "r²SCAN+rVV10 single points of a cluster lifted off its slab, with the search for lower states, in the DFT code (2 atoms): 13 s on one H100.", "r²SCAN+rVV10 relaxation of a clean slab (72 atoms): 1,632 s on 16 vCPUs (Intel Xeon).", "test of whether clusters break a slab's bonds, on the learned potential PET-MAD-S v1.6.0 (76 atoms): 229 s on 4 vCPUs (AMD EPYC).", "test of whether clusters break a slab's bonds, on the learned potential PET-OMat-S v1.0.0 (76 atoms): 137 s on 4 vCPUs (AMD EPYC).", "drawing of a cluster's random starts, 5 runs (73 to 75 atoms): 1 to 5 s each on 4 vCPUs (AMD EPYC).", "RPBE relaxation of a clean slab, 2 runs (72 atoms): 111 to 597 s each on 16 vCPUs (Intel Xeon).", "RPBE points that relax a cluster, with the search for lower states (first steps chosen on PET-MAD-S v1.6.0, corrected to them), in the DFT code (73 atoms): 421 s on 16 vCPUs (AMD EPYC).", "PBEsol relaxation of a clean slab, 2 runs (72 atoms): 80 to 734 s each on 16 vCPUs (AMD EPYC, Intel Xeon).", "PBEsol points that relax a cluster, with the search for lower states (first steps chosen on PET-MAD-S v1.6.0, corrected to them), in the DFT code (73 atoms): 346 s on 16 vCPUs (AMD EPYC).", "r²SCAN+rVV10 points that relax a cluster, with the search for lower states, in the DFT code (73 atoms): 49 s on one H100.", "RPBE points that relax a cluster, with the search for lower states, in the DFT code (73 atoms): 28 s on one H100.", "PBEsol points that relax a cluster, with the search for lower states, in the DFT code (73 atoms): 34 s on one H100.", "r²SCAN+rVV10 single point of a clean slab, with the search for lower states, in the DFT code (72 atoms): 975 s on 16 vCPUs (AMD EPYC).", "r²SCAN+rVV10 states of a free atom in the DFT code (1 atoms): 34 s on 8 vCPUs (AMD EPYC).", "r²SCAN+rVV10 relaxation of a bulk metal in the DFT code (1 atoms): 11 s on 8 vCPUs (AMD EPYC).", "RPBE single point of a clean slab, with the search for lower states, in the DFT code (72 atoms): 310 s on 16 vCPUs (AMD EPYC).", "RPBE states of a free atom in the DFT code (1 atoms): 12 s on 8 vCPUs (AMD EPYC).", "RPBE relaxation of a bulk metal in the DFT code (1 atoms): 7 s on 8 vCPUs (AMD EPYC).", "PBEsol single point of a clean slab, with the search for lower states, in the DFT code (72 atoms): 642 s on 16 vCPUs (AMD EPYC).", "PBEsol states of a free atom in the DFT code (1 atoms): 13 s on 8 vCPUs (AMD EPYC).", "PBEsol relaxation of a bulk metal in the DFT code (1 atoms): 8 s on 8 vCPUs (AMD EPYC)."]}